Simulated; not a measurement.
{"formula": "Mg2HfPd3", "space_group": "Cmmm", "property": "plasma frequency and Fermi velocity", "method": {"name": "r²SCAN", "program": "The DFT code and BoltzTraP2 26.3.1", "known_error": "In our tests on 28 metals, its plasma frequencies missed the measured ones by 13% in the median and were mostly too high, most of all in the magnets Fe and FeSn, at 1.7 and 2.6 times the measured."}, "notes": ["BoltzTraP2 interpolated the bands from 192 irreducible k-points. The sums over the Fermi surface are at 300 K, without spin–orbit coupling. The plasma frequency is Drude's, unscreened. All electrons are taken to have one mean free path λ, which isn't calculated. Correlations that make electrons heavier are left out."], "caution": "The crystal's structure or ground state is in some doubt; see the notes after the results.", "values": {"plasma_frequency_eV": 5.04, "rms_fermi_velocity_1e5_m_per_s": 6.1, "resistivity_times_mean_free_path_1e-16_ohm_m2": 12.4, "lowest_plasma_frequency_eV": 4.8, "highest_plasma_frequency_eV": 5.27, "resistivity_times_mean_free_path_along_best_axis_1e-16_ohm_m2": 11.6, "resistivity_times_mean_free_path_along_worst_axis_1e-16_ohm_m2": 12.9}, "structure": {"cell": {"a": 4.604, "b": 13.769, "c": 6.351}, "sites": [["Mg", "2a", 0, 0, 0], ["Mg", "2d", 0, 0, 0.5], ["Mg", "4i", 0, 0.3308, 0], ["Hf", "4j", 0, 0.3391, 0.5], ["Pd", "4l", 0, 0.5, 0.242], ["Pd", "8n", 0, 0.1701, 0.2562]], "relaxed_in": "r²SCAN", "starting_structure": "a guess, made by putting other elements into another crystal's structure, and relaxing or resizing it with learned potentials"}, "ground_state": {"method": "r²SCAN", "program": "dft", "energy_above_hull_meV_per_atom": 0, "magnetic_order": "none"}, "notes_on_the_results": {"notes": ["The plasma frequency is 5.27 eV along a, 5.05 along b and 4.80 along c, with a root mean square of 5.04. On their own k-mesh, these sums have 0.44 states per eV and atom at the Fermi level.", "The resistivity times λ is 11.6 × 10⁻¹⁶ Ω m² along a, 12.9 along b and 12.9 along c, with a harmonic mean of 12.4.", "The remaining notes are on the crystal's structure and ground state.", "Learned potentials relaxed some other structures of this formula and put them higher, and DFT didn't calculate them, so one may still be lower."]}, "run_times": {"this_property": ["r²SCAN single point with band energies, 3 runs (12 atoms, 216 k-points): from 10 s (bands at 80 k-points) to 12 s (bands at 192 k-points) on 16 vCPUs, summing to 32 s.", "BoltzTraP2, band interpolation and Boltzmann transport, 2 runs (12 atoms, 6 bands): 5 s (80 irreducible k-points) and 6 s (192 irreducible k-points) on 4 vCPUs (Intel Xeon).", "Together these used 9.3 vCPU-minutes."]}}